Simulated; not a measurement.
{"material": "R-3m Ca₂AsI(10-14) on P6₃/mmc BaAgSb(11-20)", "family": "junctions of semiconductors and insulators", "design": {"substrate": "BaAgSb", "film": "Ca2AsI", "fit": 1}, "method": "One abrupt interface between two stoichiometric slabs in vacuum, at 0 K, with the film strained to the substrate. Indices are on the axes of each space group's standard setting. Each crystal was relaxed beforehand in r²SCAN+rVV10 in VASP. The learned potential PET-MAD ranked its faces and endings, and with D3 chose the arrangement, and but for magnetic metals and some other magnets set the film's thinning and inner displacements and each slab's far face, which DFT holds as they are. r²SCAN+rVV10 in our DFT code (PAW, 480 eV, dipole correction) relaxed up to 6 Å on each side of the interface, and the same atoms of each slab alone, for up to three pairs of endings. The values are those of the pair with the highest work of separation less the cost of its two cuts, which is the potential's less what the bare slabs gain in DFT. Band edges are those of the unstrained bulk crystals in HSE06, plus any spin–orbit shift from r²SCAN in VASP, lined up by the atoms' potentials in each slab's middle, and followed to the interface along any field there.", "check_against_measurements": {"summary": "The valence offsets were compared with published measurements on 103 pairs, whatever face was measured, and the conduction offsets on 40, many of them derived from measured gaps. They were 0.91 and 0.93 eV off (root mean square). Half of the valence offsets were within 0.38 eV, but 19 missed by over 1 eV, and the worst by 3.9 eV. Sorted afterwards, those with a face that is said to be made neutral by a partly filled plane, or with a warning of a field, did no better than predicting no change, and those with a gap of over 6 eV were about 1.2 eV off. The work and the dipole are unchecked. About a fifth of the library was added after this comparison: most of its magnets, ordered alloys and semimetals, every crystal of over 24 atoms, and those with Pr, Nd or a noble gas.", "properties": {"valence offset": {"bar": "missed, with a mean error in a change of 0.92 eV, against a bar of 0.35 and 1.76 for predicting no change", "least_change_taken_as_resolved": "0.95 eV"}, "conduction offset": {"bar": "missed, with a mean error in a change of 0.70 eV, against a bar of 0.35 and 1.42 for predicting no change", "least_change_taken_as_resolved": "0.95 eV"}}}, "known_limit": "Our DFT code often warns that a k-mesh, which is shifted off Γ, lacks the crystal's symmetry. For 107 bulk crystals with that warning, the HSE06 gaps were within 0.1 eV of VASP's. Its effect on the slabs is untested.", "warnings": ["Nothing tests how far the two crystals would react in time, or whether this interface could be grown. Other faces, endings or oxygen contents can give very different values."], "caution": "Some of these results are doubtful; see the notes after them.", "substrate": {"formula": "BaAgSb", "space_group": "P6_3/mmc", "lattice_lengths_A": [4.844, 4.844, 9.208], "face": "(11-20)", "cells_in_the_ending": 1, "outer_planes_before_relaxing": "Ba₂Ag₂Sb₂, Ba₂Ag₂Sb₂ at 2.4 Å", "on_the_relaxed_bare_face": "each element's outermost atom lies at a depth of 0.0 Å for Ag, 0.4 Å for Sb and 0.7 Å for Ba", "hse06_gap_eV": 0.35, "r2scan_rvv10_gap_without_spin_orbit_coupling_eV": 0.26, "spin_orbit_coupling_included": true, "bare_ionisation_energy_eV": 3.26, "bare_electron_affinity_eV": 2.9}, "film": {"formula": "Ca2AsI", "space_group": "R-3m", "lattice_lengths_A": [4.372, 4.372, 22.211], "face": "(10-14)", "cells_in_the_ending": 1, "outer_planes_before_relaxing": "CaAsI, Ca at 0.5 Å", "on_the_relaxed_bare_face": "each element's outermost atom lies at a depth of 0.0 Å for I, 0.0 Å for Ca and 0.1 Å for As", "note": "The lattice lengths are the unstrained crystal's, and the bare levels the strained film's.", "hse06_gap_eV": 2.1, "r2scan_rvv10_gap_without_spin_orbit_coupling_eV": 1.8, "spin_orbit_coupling_included": true, "bare_ionisation_energy_eV": 4.26, "bare_electron_affinity_eV": 2.15}, "fit": "2 cells of Ca₂AsI(10-14) on 1 of BaAgSb(11-20), with [1-210] along [1-100], in 77.3 Å² and 108 atoms; the film is strained by +2.8% and −4.0% in the plane and +0.4% along its normal", "values": {"valence_offset_eV": -1.15, "conduction_offset_eV": 0.59, "work_of_separation_J_per_m2": 0.76, "shortest_distance_across_A": 2.58, "interface_dipole_eV": -0.16, "alignment": "straddling (type I), with the lower conduction edge in BaAgSb and the higher valence edge in BaAgSb"}, "standard_errors": {}, "definitions": {"valence_offset_eV": "The film's valence edge less the substrate's.", "conduction_offset_eV": "The film's conduction edge less the substrate's.", "work_of_separation_J_per_m2": "The energy to part the interface into two relaxed slabs, with the film still strained.", "shortest_distance_across_A": "The shortest distance between an atom of the substrate and one of the film.", "interface_dipole_eV": "How far joining raises the film's levels against the substrate's, from where a common vacuum level puts them."}, "search": ["the learned potential PET-MAD, with D3's dispersion, relaxed 32 placings, and has a work of separation of 0.78 J/m² for this one", "BaAgSb ends, before relaxing and in one cell of its face, in Ba₂Ag₂Sb₂, Ba₂Ag₂Sb₂ at 2.4 Å", "Ca₂AsI ends, before relaxing and in one cell of its face, in CaAsI, Ca at 0.5 Å"], "other_endings": [], "bonding": "shortest distance across 2.58 Å (As–Ag, the film's atom first); contacts within 1.17 times their covalent radii and 0.7 Å of both atoms' shortest: As–Ag 1.3 per nm² at 2.58 Å, Ca–Sb 2.6 per nm² at 3.16–3.38 Å, As–Ba 1.3 per nm² at 3.27 Å, I–Ba 1.3 per nm² at 3.53 Å, Ca–Ag 1.3 per nm² at 3.71 Å", "structure": {"cell_A": [[8.39, 0.0, 0.0], [0.0, 9.208, 0.0], [0.0, 0.0, 56.0]], "symbols": "Ba Ba Ag Ag Sb Sb Ba Ba Ag Ag Sb Sb Ba Ba Ag Ag Sb Sb Ba Ba Ag Ag Sb Sb Ba Ba Ag Ag Sb Sb Ba Ba Ag Ag Sb Sb Ba Ba Ag Ag Sb Sb Ba Ba Ag Ag Sb Sb Ba Ba Ag Ag Sb Sb Ba Ba Ag Ag Sb Sb Ca As I Ca Ca As I Ca Ca As I Ca Ca As I Ca Ca As I Ca Ca As I Ca Ca As I Ca Ca As I Ca Ca As I Ca Ca As I Ca Ca As I Ca Ca As I Ca", "substrate_atoms": 60, "positions_from_the_learned_potential_A": [[4.2, 9.21, 7.67], [4.19, 4.61, 7.68], [1.06, 2.3, 7.94], [7.33, 6.89, 7.93], [1.6, 6.9, 7.5], [6.8, 2.31, 7.5], [8.39, 9.21, 10.03], [8.39, 4.6, 10.04], [5.69, 2.3, 10.03], [2.7, 6.91, 10.03], [5.54, 6.91, 10.02], [2.85, 2.3, 10.02], [4.2, 0.0, 12.46], [4.2, 4.6, 12.46], [1.4, 2.3, 12.46], [6.99, 6.91, 12.46], [1.4, 6.91, 12.46], [6.99, 2.3, 12.46], [8.39, 0.0, 14.89], [8.39, 4.6, 14.89], [5.59, 2.3, 14.89], [2.8, 6.91, 14.89], [5.59, 6.91, 14.89], [2.8, 2.3, 14.89], [4.2, 0.0, 17.31], [4.2, 4.6, 17.31], [1.4, 2.3, 17.31], [6.99, 6.91, 17.31], [1.4, 6.91, 17.31], [6.99, 2.3, 17.31], [8.39, 0.0, 19.73], [8.39, 4.6, 19.73], [5.59, 2.3, 19.73], [2.8, 6.91, 19.73], [5.59, 6.91, 19.73], [2.8, 2.3, 19.73], [4.2, 0.0, 22.15], [4.2, 4.6, 22.15], [1.4, 2.3, 22.15], [6.99, 6.91, 22.15], [1.4, 6.91, 22.15], [6.99, 2.3, 22.15], [8.39, 0.0, 24.57], [8.39, 4.6, 24.57], [5.59, 2.3, 24.57], [2.8, 6.91, 24.57], [5.59, 6.91, 24.57], [2.8, 2.3, 24.57], [4.23, 0.09, 27.01], [4.23, 4.5, 27.14], [1.4, 2.24, 26.97], [6.93, 6.94, 26.99], [1.35, 6.88, 26.99], [6.99, 2.32, 27.0], [8.36, 0.04, 29.38], [0.0, 4.57, 29.25], [3.96, 0.06, 30.49], [2.93, 6.96, 29.2], [5.65, 6.95, 29.47], [2.68, 2.3, 29.46], [4.19, 3.6, 48.46], [6.28, 1.74, 48.42], [6.29, 6.27, 48.5], [8.38, 9.0, 48.18], [6.28, 1.49, 45.51], [8.38, 8.73, 45.29], [8.38, 4.13, 45.24], [6.28, 6.77, 45.09], [4.19, 8.51, 42.4], [6.28, 6.54, 42.17], [6.28, 1.94, 42.17], [8.38, 4.58, 41.94], [6.28, 6.32, 39.26], [8.38, 4.35, 39.03], [8.38, 8.95, 39.03], [6.28, 2.39, 38.8], [4.18, 4.13, 36.11], [6.29, 2.16, 35.92], [6.3, 6.78, 35.93], [0.01, 0.2, 35.62], [6.23, 1.92, 33.07], [4.19, 9.13, 33.04], [8.36, 4.61, 32.77], [6.22, 7.22, 32.54], [8.38, 3.6, 48.46], [2.09, 1.74, 48.42], [2.09, 6.27, 48.5], [4.18, 9.0, 48.18], [2.09, 1.49, 45.51], [4.19, 8.73, 45.29], [4.19, 4.13, 45.24], [2.09, 6.77, 45.09], [8.38, 8.51, 42.4], [2.09, 6.54, 42.17], [2.09, 1.94, 42.17], [4.19, 4.58, 41.94], [2.09, 6.32, 39.26], [4.19, 4.35, 39.03], [4.19, 8.95, 39.03], [2.09, 2.39, 38.8], [8.38, 4.13, 36.14], [2.07, 2.18, 35.85], [2.06, 6.78, 35.92], [4.16, 0.23, 35.83], [2.13, 1.94, 32.79], [8.37, 9.15, 32.66], [4.18, 4.61, 32.89], [2.13, 7.24, 32.65]], "relaxed_positions_A": [[4.2, 9.21, 7.67], [4.19, 4.61, 7.68], [1.06, 2.3, 7.94], [7.33, 6.89, 7.93], [1.6, 6.9, 7.5], [6.8, 2.31, 7.5], [8.39, 9.21, 10.03], [8.39, 4.6, 10.04], [5.69, 2.3, 10.03], [2.7, 6.91, 10.03], [5.54, 6.91, 10.02], [2.85, 2.3, 10.02], [4.2, 0.0, 12.46], [4.2, 4.6, 12.46], [1.4, 2.3, 12.46], [6.99, 6.91, 12.46], [1.4, 6.91, 12.46], [6.99, 2.3, 12.46], [8.39, 0.0, 14.89], [8.39, 4.6, 14.89], [5.59, 2.3, 14.89], [2.8, 6.91, 14.89], [5.59, 6.91, 14.89], [2.8, 2.3, 14.89], [4.2, 0.0, 17.31], [4.2, 4.6, 17.31], [1.4, 2.3, 17.31], [6.99, 6.91, 17.31], [1.4, 6.91, 17.31], [6.99, 2.3, 17.31], [8.39, 0.0, 19.73], [8.39, 4.6, 19.73], [5.59, 2.3, 19.73], [2.8, 6.91, 19.73], [5.59, 6.91, 19.73], [2.8, 2.3, 19.73], [4.2, 0.0, 22.15], [4.2, 4.6, 22.15], [1.4, 2.3, 22.15], [6.99, 6.91, 22.15], [1.4, 6.91, 22.15], [6.99, 2.3, 22.15], [8.39, 0.0, 24.57], [8.39, 4.6, 24.57], [5.59, 2.3, 24.57], [2.8, 6.91, 24.57], [5.59, 6.91, 24.57], [2.8, 2.3, 24.57], [4.24, 0.11, 26.98], [4.24, 4.48, 27.11], [1.42, 2.25, 26.98], [6.92, 6.94, 26.99], [1.32, 6.86, 27.01], [7.01, 2.31, 27.0], [8.35, 0.06, 29.38], [-0.01, 4.52, 29.25], [4.03, 0.05, 30.45], [2.98, 6.96, 29.13], [5.66, 6.96, 29.46], [2.69, 2.27, 29.49], [4.18, 3.63, 48.46], [6.28, 1.76, 48.43], [6.28, 6.29, 48.51], [8.37, 9.02, 48.19], [6.27, 1.51, 45.51], [8.37, 8.75, 45.3], [8.37, 4.15, 45.25], [6.28, 6.79, 45.1], [4.18, 8.53, 42.41], [6.28, 6.56, 42.18], [6.28, 1.96, 42.18], [8.37, 4.6, 41.94], [6.28, 6.34, 39.27], [8.37, 4.37, 39.04], [8.37, 8.97, 39.04], [6.28, 2.41, 38.8], [4.18, 4.13, 36.12], [6.29, 2.17, 35.92], [6.3, 6.79, 35.94], [0.0, 0.22, 35.63], [6.23, 1.91, 33.07], [4.19, 9.12, 33.02], [8.36, 4.63, 32.78], [6.22, 7.22, 32.56], [8.37, 3.63, 48.46], [2.08, 1.76, 48.43], [2.09, 6.29, 48.51], [4.18, 9.02, 48.19], [2.08, 1.51, 45.51], [4.18, 8.75, 45.3], [4.18, 4.15, 45.25], [2.08, 6.79, 45.1], [8.37, 8.53, 42.41], [2.08, 6.56, 42.18], [2.08, 1.96, 42.18], [4.18, 4.6, 41.94], [2.08, 6.34, 39.27], [4.18, 4.37, 39.04], [4.18, 8.97, 39.04], [2.08, 2.41, 38.8], [8.37, 4.13, 36.15], [2.07, 2.19, 35.86], [2.06, 6.79, 35.94], [4.16, 0.25, 35.81], [2.14, 1.93, 32.8], [8.37, 9.14, 32.65], [4.18, 4.62, 32.88], [2.13, 7.25, 32.73]], "largest_force_eV_per_A": 0.044}, "notes_on_the_results": {"warnings": ["The joined cell has rearranged, moving an atom of Ag in BaAgSb by 2.9 Å, and another search could end elsewhere.", "Alone, the slab of BaAgSb has rearranged, moving an atom of Ag by 2.6 Å, much as in the joined cell. Its bare levels are that slab's, and the work is measured against it."]}, "run_times": ["structure search with the learned potential PET-MAD and D3 (108 atoms): 145 s on 16 vCPUs (AMD EPYC).", "r²SCAN+rVV10 potentials and edges of a bulk crystal in our DFT code, 2 runs (4 to 6 atoms): 6 to 8 s each on 16 vCPUs (AMD EPYC).", "HSE06 band edges of a bulk crystal in our DFT code, 2 runs (4 to 6 atoms): 9 to 11 s each on 16 vCPUs (AMD EPYC).", "r²SCAN+rVV10 relaxation of a slab in our DFT code, 3 runs (48 to 108 atoms): 46 to 171 s each on 16 vCPUs (AMD EPYC).", "r²SCAN+rVV10 single point of a slab in our DFT code, 3 runs (48 to 108 atoms): 34 to 155 s each on 16 vCPUs (AMD EPYC, Intel Xeon)."]}